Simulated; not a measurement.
{"series": "The wires of IrSi (MnP type) along [100]", "what_changes": "the diameter, and with it the cross-section's shape and any surplus element", "about": "These values are gathered from the members' own records, and the series may have further members that aren't given here. A pair of members is compared in the methods that have both. The methods disagree on it if two put it in opposite orders, each by more than any stated margin, and it's otherwise too close to tell if one is within that margin. Signs are counted likewise. A percentage is null where the mean size is within the margin. Agreement between methods doesn't show that they're right.", "quantities": [{"quantity": "the ballistic conductance per area along [100], in 1/(fΩ m²)", "methods_and_checks": [{"for": ["0.44 nm, of Ir3Si3", "0.62 nm, of Ir6Si6"], "about": "Plane-wave DFT in VASP, for perfect, free-standing cuts through the crystal, relaxed in r²SCAN in their shortest repeat, and scaled to each other method's lattice. Sizes are nominal. The ballistic conductance counts the open channels at 300 K, and isn't a resistivity. It hasn't been checked against measurements."}, {"for": ["0.81 nm, of Ir10Si10", "0.95 nm, of Ir14Si14"], "about": "Plane-wave DFT in VASP, for perfect, free-standing cuts through the crystal, relaxed in r²SCAN in their shortest repeat, and scaled to each other method's lattice. PBEsol+SOC has spin–orbit coupling. Sizes are nominal. The ballistic conductance counts the open channels at 300 K, and isn't a resistivity. It hasn't been checked against measurements."}], "members": [{"member": "0.44 nm, of Ir3Si3", "note": "An atom moved by 0.9 Å from the ideal cut, so this has partly rebuilt itself, and may no longer have the named faces or the crystal's packing. It has moments in r²SCAN, unlike the bulk in these runs. r²SCAN tends to overestimate a metal's moments, so they may be too large or spurious. In r²SCAN and RPBE it has a gap, so only thermal carriers conduct, and their number is very unsure, as these functionals usually underestimate gaps. The work function is then counted from within that gap. In PBEsol the conductance changes by over half within 0.1 eV of the chemical potential, so a small error in the levels would move it much.", "r²SCAN": 0.0008, "PBEsol": 0.322, "RPBE": 0.107}, {"member": "0.62 nm, of Ir6Si6", "note": "It has moments in r²SCAN, unlike the bulk in these runs. r²SCAN tends to overestimate a metal's moments, so they may be too large or spurious. The methods differ by over half on the largest moment, which is part of their spread.", "r²SCAN": 0.506, "PBEsol": 0.824, "RPBE": 0.656}, {"member": "0.81 nm, of Ir10Si10", "note": "An atom moved by 1.7 Å from the ideal cut, so this has partly rebuilt itself, and may no longer have the named faces or the crystal's packing. In r²SCAN, PBEsol and RPBE it has a gap, so only thermal carriers conduct, and their number is very unsure, as these functionals usually underestimate gaps. The work function is then counted from within that gap.", "r²SCAN": 0.0904, "PBEsol": 0.12, "RPBE": 0.12, "PBEsol+SOC": 0.206}, {"member": "0.95 nm, of Ir14Si14", "note": "In PBEsol+SOC the conductance changes by over half within 0.1 eV of the chemical potential, so a small error in the levels would move it much.", "r²SCAN": 0.238, "PBEsol": 0.24, "RPBE": 0.235, "PBEsol+SOC": 0.156}], "agreement": {"margin": 0.006, "all methods": {"on_each_member's_sign": {"agree": 3, "disagree": 0, "too_close_to_tell": 1}, "on_each_pair's_order": {"agree": 3, "disagree": 3}}, "PBEsol against r²SCAN": {"on_each_member's_sign": {"agree": 3, "disagree": 0, "too_close_to_tell": 1}, "on_each_pair's_order": {"agree": 4, "disagree": 2}, "mean_difference": 0.168, "mean_absolute_difference_as_percent_of_the_mean_size": 80.3, "mean_absolute_difference_in_changes_between_members_as_percent_of_their_mean_size": 74.9}, "RPBE against r²SCAN": {"on_each_member's_sign": {"agree": 3, "disagree": 0, "too_close_to_tell": 1}, "on_each_pair's_order": {"agree": 6, "disagree": 0}, "mean_difference": 0.0707, "mean_absolute_difference_as_percent_of_the_mean_size": 34.6, "mean_absolute_difference_in_changes_between_members_as_percent_of_their_mean_size": 32.2}, "PBEsol+SOC against r²SCAN": {"on_each_member's_sign": {"agree": 2, "disagree": 0}, "on_each_pair's_order": {"agree": 0, "disagree": 1}, "mean_difference": 0.0168, "mean_absolute_difference_as_percent_of_the_mean_size": 60.2, "mean_absolute_difference_in_changes_between_members_as_percent_of_their_mean_size": 133.9}}}, {"quantity": "the excess energy over the bulk and any surplus element, for the nominal surface, in J/m²", "methods_and_checks": [{"for": ["0.44 nm, of Ir3Si3", "0.62 nm, of Ir6Si6"], "about": "Plane-wave DFT in VASP, for perfect, free-standing cuts through the crystal, relaxed in r²SCAN in their shortest repeat, and scaled to each other method's lattice. Sizes are nominal. The ballistic conductance counts the open channels at 300 K, and isn't a resistivity. It hasn't been checked against measurements."}, {"for": ["0.81 nm, of Ir10Si10", "0.95 nm, of Ir14Si14"], "about": "Plane-wave DFT in VASP, for perfect, free-standing cuts through the crystal, relaxed in r²SCAN in their shortest repeat, and scaled to each other method's lattice. PBEsol+SOC has spin–orbit coupling. Sizes are nominal. The ballistic conductance counts the open channels at 300 K, and isn't a resistivity. It hasn't been checked against measurements."}], "members": [{"member": "0.44 nm, of Ir3Si3", "note": "An atom moved by 0.9 Å from the ideal cut, so this has partly rebuilt itself, and may no longer have the named faces or the crystal's packing. It has moments in r²SCAN, unlike the bulk in these runs. r²SCAN tends to overestimate a metal's moments, so they may be too large or spurious. In r²SCAN and RPBE it has a gap, so only thermal carriers conduct, and their number is very unsure, as these functionals usually underestimate gaps. The work function is then counted from within that gap. In PBEsol the conductance changes by over half within 0.1 eV of the chemical potential, so a small error in the levels would move it much.", "r²SCAN": 2.34, "PBEsol": 2.53, "RPBE": 1.89}, {"member": "0.62 nm, of Ir6Si6", "note": "It has moments in r²SCAN, unlike the bulk in these runs. r²SCAN tends to overestimate a metal's moments, so they may be too large or spurious. The methods differ by over half on the largest moment, which is part of their spread.", "r²SCAN": 2.32, "PBEsol": 2.44, "RPBE": 1.89}, {"member": "0.81 nm, of Ir10Si10", "note": "An atom moved by 1.7 Å from the ideal cut, so this has partly rebuilt itself, and may no longer have the named faces or the crystal's packing. In r²SCAN, PBEsol and RPBE it has a gap, so only thermal carriers conduct, and their number is very unsure, as these functionals usually underestimate gaps. The work function is then counted from within that gap.", "r²SCAN": 2.12, "PBEsol": 2.25, "RPBE": 1.72}, {"member": "0.95 nm, of Ir14Si14", "note": "In PBEsol+SOC the conductance changes by over half within 0.1 eV of the chemical potential, so a small error in the levels would move it much.", "r²SCAN": 2.13, "PBEsol": 2.25, "RPBE": 1.73}], "agreement": {"margin": 0.03, "all methods": {"on_each_member's_sign": {"agree": 4, "disagree": 0}, "on_each_pair's_order": {"agree": 4, "disagree": 0, "too_close_to_tell": 2}}, "PBEsol against r²SCAN": {"on_each_member's_sign": {"agree": 4, "disagree": 0}, "on_each_pair's_order": {"agree": 4, "disagree": 0, "too_close_to_tell": 2}, "mean_difference": 0.14, "mean_absolute_difference_as_percent_of_the_mean_size": 6.3, "mean_absolute_difference_in_changes_between_members_as_percent_of_their_mean_size": 25.9}, "RPBE against r²SCAN": {"on_each_member's_sign": {"agree": 4, "disagree": 0}, "on_each_pair's_order": {"agree": 4, "disagree": 0, "too_close_to_tell": 2}, "mean_difference": -0.42, "mean_absolute_difference_as_percent_of_the_mean_size": 18.9, "mean_absolute_difference_in_changes_between_members_as_percent_of_their_mean_size": 21.2}}}]}